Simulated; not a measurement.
{"series": "The 180° wall on (10-10), the zigzag inversion boundary IDB*, in AlN, with As in place of N, neutral, at (0.667, 0.333, 0) of the non-polar parent's cell", "what_changes": "the cell's width", "about": "These values are gathered from the members' own records, and the series may have further members that aren't given here. A pair of members is compared in the methods that have both. The methods disagree on it if two put it in opposite orders, each by more than any stated margin, and it's otherwise too close to tell if one is within that margin. Signs are counted likewise. A percentage is null where the mean size is within the margin. Agreement between methods doesn't show that they're right.", "quantities": [{"quantity": "the defect's binding energy to the wall, in eV", "methods_and_checks": ["Plane-wave PAW DFT at 0 K in the DFT code. The structures are r²SCAN+rVV10's, and the other methods are single points on those, scaled to their own lattices. No measured binding energy was found. In cells of 1.5 to 2.25 times the area, those of 54 cases in wurtzites changed on average by 7% of their mean size (one more took another form), three in PbTiO₃ by 27% and nine in HfO₂ by 23%."], "members": [{"member": "one defect to 93 Å²", "r²SCAN+rVV10": 0.039, "r²SCAN": 0.038, "PBEsol": 0.034, "LDA": 0.034, "HSE06": 0.038}, {"member": "one defect to 185 Å²", "note": "The lowest place is at an end of the range, so a deeper one may lie beyond it.", "r²SCAN+rVV10": 0.051, "r²SCAN": 0.049, "PBEsol": 0.046, "LDA": 0.047, "HSE06": 0.05}], "agreement": {"margin": 0.02, "all methods": {"on_each_member's_sign": {"agree": 2, "disagree": 0}, "on_each_pair's_order": {"agree": 0, "disagree": 0, "too_close_to_tell": 1}}, "r²SCAN against r²SCAN+rVV10": {"on_each_member's_sign": {"agree": 2, "disagree": 0}, "on_each_pair's_order": {"agree": 0, "disagree": 0, "too_close_to_tell": 1}, "mean_difference": -0.0015, "mean_absolute_difference_as_percent_of_the_mean_size": 3.3, "mean_absolute_difference_in_changes_between_members_as_percent_of_their_mean_size": null}, "PBEsol against r²SCAN+rVV10": {"on_each_member's_sign": {"agree": 2, "disagree": 0}, "on_each_pair's_order": {"agree": 0, "disagree": 0, "too_close_to_tell": 1}, "mean_difference": -0.005, "mean_absolute_difference_as_percent_of_the_mean_size": 11.1, "mean_absolute_difference_in_changes_between_members_as_percent_of_their_mean_size": null}, "LDA against r²SCAN+rVV10": {"on_each_member's_sign": {"agree": 2, "disagree": 0}, "on_each_pair's_order": {"agree": 0, "disagree": 0, "too_close_to_tell": 1}, "mean_difference": -0.0045, "mean_absolute_difference_as_percent_of_the_mean_size": 10.0, "mean_absolute_difference_in_changes_between_members_as_percent_of_their_mean_size": null}, "HSE06 against r²SCAN+rVV10": {"on_each_member's_sign": {"agree": 2, "disagree": 0}, "on_each_pair's_order": {"agree": 0, "disagree": 0, "too_close_to_tell": 1}, "mean_difference": -0.001, "mean_absolute_difference_as_percent_of_the_mean_size": 2.2, "mean_absolute_difference_in_changes_between_members_as_percent_of_their_mean_size": null}}}, {"quantity": "the barrier of the step through the defect, as the mean of its two directions, less the clean wall's, in eV", "methods_and_checks": ["Plane-wave PAW DFT at 0 K in the DFT code. The structures are r²SCAN+rVV10's, and the other methods are single points on those, scaled to their own lattices. These barriers are for a periodic cell, and none has been checked against a measurement. In AlN eight defects' effects on one changed by 100% of their mean size, on average, in a cell of twice the area. The wall was held flat, so that all the rows of atoms in one plane reverse together. A wall that moves row by row meets lower barriers."], "members": [{"member": "one defect to 93 Å²", "r²SCAN+rVV10": 0.204, "r²SCAN": 0.213, "PBEsol": 0.168, "LDA": 0.166, "HSE06": 0.213}, {"member": "one defect to 185 Å²", "note": "The lowest place is at an end of the range, so a deeper one may lie beyond it.", "r²SCAN+rVV10": -0.095, "r²SCAN": -0.085, "PBEsol": -0.109, "LDA": -0.121, "HSE06": -0.082}], "agreement": {"margin": 0.02, "all methods": {"on_each_member's_sign": {"agree": 2, "disagree": 0}, "on_each_pair's_order": {"agree": 1, "disagree": 0}}, "r²SCAN against r²SCAN+rVV10": {"on_each_member's_sign": {"agree": 2, "disagree": 0}, "on_each_pair's_order": {"agree": 1, "disagree": 0}, "mean_difference": 0.0095, "mean_absolute_difference_as_percent_of_the_mean_size": 6.4, "mean_absolute_difference_in_changes_between_members_as_percent_of_their_mean_size": 0.3}, "PBEsol against r²SCAN+rVV10": {"on_each_member's_sign": {"agree": 2, "disagree": 0}, "on_each_pair's_order": {"agree": 1, "disagree": 0}, "mean_difference": -0.025, "mean_absolute_difference_as_percent_of_the_mean_size": 16.7, "mean_absolute_difference_in_changes_between_members_as_percent_of_their_mean_size": 7.4}, "LDA against r²SCAN+rVV10": {"on_each_member's_sign": {"agree": 2, "disagree": 0}, "on_each_pair's_order": {"agree": 1, "disagree": 0}, "mean_difference": -0.032, "mean_absolute_difference_as_percent_of_the_mean_size": 21.4, "mean_absolute_difference_in_changes_between_members_as_percent_of_their_mean_size": 4.0}, "HSE06 against r²SCAN+rVV10": {"on_each_member's_sign": {"agree": 2, "disagree": 0}, "on_each_pair's_order": {"agree": 1, "disagree": 0}, "mean_difference": 0.011, "mean_absolute_difference_as_percent_of_the_mean_size": 7.4, "mean_absolute_difference_in_changes_between_members_as_percent_of_their_mean_size": 1.3}}}, {"quantity": "the highest climb to pass the defect, in the harder direction, less the clean wall's barrier, in eV", "methods_and_checks": ["Plane-wave PAW DFT at 0 K in the DFT code. The structures are r²SCAN+rVV10's, and the other methods are single points on those, scaled to their own lattices. These barriers are for a periodic cell, and none has been checked against a measurement. In AlN eight defects' effects on one changed by 100% of their mean size, on average, in a cell of twice the area. The wall was held flat, so that all the rows of atoms in one plane reverse together. A wall that moves row by row meets lower barriers."], "members": [{"member": "one defect to 93 Å²", "r²SCAN+rVV10": 0.366, "r²SCAN": 0.379, "PBEsol": 0.313, "LDA": 0.311, "HSE06": 0.384}, {"member": "one defect to 185 Å²", "note": "The lowest place is at an end of the range, so a deeper one may lie beyond it.", "r²SCAN+rVV10": 0.076, "r²SCAN": 0.089, "PBEsol": 0.055, "LDA": 0.052, "HSE06": 0.098}], "agreement": {"margin": 0.02, "all methods": {"on_each_member's_sign": {"agree": 2, "disagree": 0}, "on_each_pair's_order": {"agree": 1, "disagree": 0}}, "r²SCAN against r²SCAN+rVV10": {"on_each_member's_sign": {"agree": 2, "disagree": 0}, "on_each_pair's_order": {"agree": 1, "disagree": 0}, "mean_difference": 0.013, "mean_absolute_difference_as_percent_of_the_mean_size": 5.9, "mean_absolute_difference_in_changes_between_members_as_percent_of_their_mean_size": 0.0}, "PBEsol against r²SCAN+rVV10": {"on_each_member's_sign": {"agree": 2, "disagree": 0}, "on_each_pair's_order": {"agree": 1, "disagree": 0}, "mean_difference": -0.037, "mean_absolute_difference_as_percent_of_the_mean_size": 16.7, "mean_absolute_difference_in_changes_between_members_as_percent_of_their_mean_size": 11.0}, "LDA against r²SCAN+rVV10": {"on_each_member's_sign": {"agree": 2, "disagree": 0}, "on_each_pair's_order": {"agree": 1, "disagree": 0}, "mean_difference": -0.0395, "mean_absolute_difference_as_percent_of_the_mean_size": 17.9, "mean_absolute_difference_in_changes_between_members_as_percent_of_their_mean_size": 10.7}, "HSE06 against r²SCAN+rVV10": {"on_each_member's_sign": {"agree": 2, "disagree": 0}, "on_each_pair's_order": {"agree": 1, "disagree": 0}, "mean_difference": 0.02, "mean_absolute_difference_as_percent_of_the_mean_size": 9.0, "mean_absolute_difference_in_changes_between_members_as_percent_of_their_mean_size": 1.4}}}]}